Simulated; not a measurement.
{"material": "amorphous Sb₁₆Se₈₄", "family": "chalcogenide glasses", "design": {"Ge": 0, "As": 0, "Sb": 16, "Si": 0, "Ga": 0, "chalcogens": {"Se": 100}}, "nominal_atomic_percent": {"Sb": 16, "Se": 84.0}, "method": "One small cell of this glass. Two learned potentials were used, both NEPs fitted to r²SCAN-D3. The second is the first, fitted further with 1,739 structures of Sb with S, Se or Te. The second quenched this cell from the melt, at the density of its own larger glasses. The first's quench, which is also among the runs, only gave the glass's own record its density. r²SCAN-D3 in the DFT code relaxed the atoms without spin, with the volume held, and HSE06 was run on the result. A gap lies between a cell's highest filled and lowest empty levels at Γ. The gap without tail states leaves about four orbitals per hundred atoms out of each band. The formation energy is from the elements' crystals, with no correction. The quench is many orders of magnitude faster than any real melt's, and the glass has no hydrogen or pores, so a deposited film may be denser or lighter. This composition may crystallise or unmix when it is really melted. The potentials' structures are approximate, which can leave the gaps a little too narrow, and the second's haven't been compared with measurements. No glass with Sb and without Ge was compared with measurements.", "check_against_measurements": "None of these values has been checked against measurements.", "atoms_in_the_cell": {"Sb": 12, "Se": 65}, "shows_crystalline_order": false, "formation_energy_ev_per_atom": -0.011, "r2scan_gap_ev": null, "r2scan_gap_without_tail_states_ev": 1.692, "hse06_gap_ev": null, "hse06_gap_without_tail_states_ev": 2.267, "relaxation": {"converged": true, "largest_force_left_ev_per_angstrom": 0.058}, "structure_from_the_learned_potential": {"cubic_cell_side_angstrom": 13.521, "positions_angstrom": {"Sb": [[11.541, 7.794, 3.85], [12.411, 11.185, 7.774], [6.977, 2.924, 6.351], [3.308, 12.024, 1.404], [1.623, 7.627, 7.449], [11.69, 5.751, 11.024], [9.05, 4.947, 2.392], [0.873, 0.518, 12.823], [3.231, 9.617, 4.628], [9.011, 9.951, 10.907], [2.284, 4.82, 5.213], [11.831, 11.72, 3.81]], "Se": [[7.216, 3.232, 9.998], [5.194, 1.018, 6.556], [2.008, 6.414, 9.763], [11.798, 13.297, 10.41], [4.221, 9.194, 11.042], [5.868, 2.686, 2.685], [10.098, 9.892, 3.303], [11.501, 3.136, 13.295], [1.765, 11.628, 9.814], [0.205, 8.651, 2.62], [11.103, 2.474, 3.798], [5.705, 9.487, 3.685], [13.327, 4.439, 12.587], [10.512, 1.487, 9.454], [3.784, 6.517, 6.473], [7.733, 1.34, 3.236], [6.829, 7.811, 4.883], [3.82, 9.432, 1.085], [11.741, 8.045, 12.359], [2.907, 6.241, 3.049], [2.864, 12.096, 3.963], [0.773, 11.948, 0.824], [1.062, 1.429, 3.907], [2.57, 12.095, 7.635], [7.778, 9.252, 13.07], [9.295, 0.697, 13.141], [1.814, 2.141, 7.374], [0.123, 5.942, 6.148], [7.856, 11.12, 0.99], [9.223, 5.522, 4.994], [8.761, 7.623, 7.914], [5.564, 4.15, 4.518], [6.995, 6.476, 1.869], [6.161, 1.141, 10.357], [4.311, 2.111, 12.924], [10.786, 6.673, 1.624], [0.253, 0.962, 6.09], [7.775, 13.203, 9.417], [10.846, 12.578, 12.478], [6.729, 12.777, 3.701], [6.847, 11.104, 9.883], [8.329, 7.499, 10.228], [3.956, 10.254, 7.145], [6.659, 12.782, 6.061], [13.232, 3.236, 3.18], [5.978, 4.324, 8.316], [12.18, 8.723, 8.748], [4.24, 7.116, 9.937], [10.702, 3.812, 5.715], [10.363, 13.036, 5.553], [0.907, 6.516, 1.875], [13.157, 9.193, 10.857], [2.532, 1.835, 0.93], [6.825, 8.705, 7.086], [12.097, 3.181, 8.873], [13.269, 10.305, 5.48], [6.644, 5.649, 13.2], [4.299, 5.651, 13.343], [7.282, 12.973, 13.214], [3.677, 4.045, 11.759], [0.749, 2.533, 9.449], [2.553, 8.952, 12.683], [9.903, 11.331, 7.089], [9.796, 4.463, 12.291], [2.809, 13.231, 11.195]]}}, "structure_relaxed_by_dft": {"cubic_cell_side_angstrom": 13.521, "positions_angstrom": {"Sb": [[11.281, 8.212, 3.724], [12.263, 11.71, 7.555], [6.404, 2.54, 6.543], [3.633, 11.449, 1.492], [1.621, 7.351, 7.892], [12.103, 5.996, 11.074], [8.884, 5.348, 1.654], [1.72, 0.446, 13.077], [3.124, 9.319, 5.177], [7.816, 10.208, 10.577], [2.117, 4.948, 5.252], [11.705, 12.219, 3.519]], "Se": [[7.293, 3.808, 9.797], [4.761, 0.587, 6.235], [1.757, 5.5, 9.771], [11.401, 12.69, 10.985], [3.347, 8.569, 10.914], [5.931, 3.119, 2.781], [9.869, 10.395, 3.372], [10.912, 3.369, 12.575], [2.013, 11.478, 10.512], [0.023, 8.87, 2.595], [11.43, 2.475, 2.905], [5.561, 9.42, 4.255], [12.915, 4.581, 13.127], [11.319, 1.105, 9.564], [3.737, 6.464, 6.625], [7.753, 1.757, 3.341], [6.997, 7.626, 4.808], [3.637, 8.816, 1.257], [12.039, 8.427, 11.934], [2.593, 6.298, 3.058], [3.338, 11.702, 4.043], [1.124, 11.836, 0.867], [0.954, 0.816, 4.054], [2.304, 11.849, 8.212], [6.211, 9.932, 12.606], [9.525, 0.41, 0.702], [1.894, 2.6, 7.36], [0.034, 6.288, 6.156], [7.891, 10.23, 0.696], [9.036, 4.946, 4.284], [8.369, 7.237, 8.192], [5.379, 4.277, 4.807], [6.785, 6.91, 1.728], [7.515, 1.814, 11.012], [5.188, 1.51, 13.384], [10.672, 7.183, 1.404], [0.129, 1.583, 6.09], [8.095, 0.276, 9.27], [11.636, 13.297, 13.183], [6.851, 13.089, 3.395], [6.532, 12.056, 9.196], [6.626, 8.181, 9.451], [3.981, 10.301, 7.506], [6.6, 12.747, 5.683], [0.214, 2.554, 2.571], [5.281, 3.667, 8.596], [11.601, 9.281, 8.243], [3.884, 6.333, 10.323], [11.253, 4.274, 4.519], [10.517, 0.281, 5.255], [0.477, 6.59, 2.108], [13.198, 9.03, 9.961], [3.426, 1.22, 1.417], [8.549, 8.603, 6.311], [13.117, 2.373, 10.324], [13.189, 10.969, 5.237], [5.903, 6.244, 13.184], [4.018, 4.918, 0.242], [7.888, 12.533, 13.416], [4.171, 3.267, 12.153], [1.545, 1.431, 9.371], [2.189, 8.533, 12.95], [9.83, 12.172, 6.809], [9.673, 5.294, 11.899], [3.616, 12.907, 11.589]]}}, "notes_on_the_results": {"why_null": "Values of r2scan_gap_ev and hse06_gap_ev that aren't known to be sound are left out."}, "run_times": ["the first learned potential's quench at 0.5 K/ps in LAMMPS, 4 melts to a run, 4 runs (400 atoms): 5,375 to 6,196 s each on 4 vCPUs (AMD EPYC).", "the second learned potential's quench at 0.5 K/ps in LAMMPS, 16 melts to a run: 7,482 s on 16 vCPUs (AMD EPYC).", "the second learned potential's quench of small cells in LAMMPS, 6 cells to a run: 124 s on 8 vCPUs (AMD EPYC).", "r²SCAN-D3 relaxation of the atoms in the DFT code, 6 cells to a run: 1,274 s on 16 vCPUs (Intel Xeon).", "HSE06 single point, 6 cells to a run: 183 s on 16 vCPUs (AMD EPYC).", "r²SCAN-D3 single point, 6 cells to a run: 44 s on 16 vCPUs (AMD EPYC)."]}